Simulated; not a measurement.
{"series": "Local modes of Ga_In–N_O in bixbyite In₂O₃, by charge", "what_changes": "the charge", "about": "These values are gathered from the members' own records, and the series may have further members that aren't given here. A pair of members is compared in the methods that have both. The methods disagree on it if two put it in opposite orders, each by more than any stated margin, and it's otherwise too close to tell if one is within that margin. Signs are counted likewise. A percentage is null where the mean size is within the margin. Agreement between methods doesn't show that they're right.", "quantities": [{"quantity": "the harmonic wavenumber of the highest local vibrational mode of the defect's light atoms and their neighbours, in cm⁻¹", "methods_and_checks": ["Plane-wave PAW DFT in VASP, by finite displacements, in cells of 64 to 224 sites. Each method relaxes the defect itself, on one fixed lattice. A mode counts as local only outside the host's phonon bands, so a defect with none may still vibrate faster than one whose mode lies in a gap between them. Another method's value is for the mode that is highest in r²SCAN, though it may not be that method's own highest. It's r²SCAN's value times their ratio, which may be from a smaller cell or fewer k-points. A small v is a vacancy. For modes of heavier atoms, r²SCAN passed a check against 45 measured lines in semiconductors, with none in an oxide. It found no mode for one. Its harmonic values of the rest were 2.0% off on average and 9% at worst, and its changes between defects in one host were 8% off, with the right sign in 269 of the 270 that were over 3%. HSE06 was about 2% off, and PBEsol and RPBE 3 to 4% too low."], "members": [{"member": "-1", "note": "In r²SCAN it lies 11% above the host's phonon bands. The light atom with the largest share is N (82%), which is nearest to Ga at 1.98 Å and In at 2.11 Å.", "r²SCAN": 695.0, "HSE06": 696.0, "PBEsol": 671.0, "RPBE": 690.0}, {"member": "0", "note": "In r²SCAN no such mode was found."}, {"member": "+2", "note": "In r²SCAN it lies 67% above the host's phonon bands. The light atom with the largest share is N (51%), which is nearest to O at 1.37 Å and Ga at 1.92 Å.", "r²SCAN": 1051.0, "HSE06": 1144.0, "PBEsol": 1084.0, "RPBE": 1041.0}, {"member": "+3", "note": "In r²SCAN it lies 127% above the host's phonon bands. The light atom with the largest share is N (53%), which is nearest to O at 1.25 Å and Ga at 2.05 Å.", "r²SCAN": 1425.0, "HSE06": 1547.0, "PBEsol": 1412.0, "RPBE": 1371.0}], "agreement": {"margin": 10.0, "all methods": {"on_each_member's_sign": {"agree": 3, "disagree": 0}, "on_each_pair's_order": {"agree": 3, "disagree": 0}}, "HSE06 against r²SCAN": {"on_each_member's_sign": {"agree": 3, "disagree": 0}, "on_each_pair's_order": {"agree": 3, "disagree": 0}, "mean_difference": 72.0, "mean_absolute_difference_as_percent_of_the_mean_size": 6.8, "mean_absolute_difference_in_changes_between_members_as_percent_of_their_mean_size": 16.6}, "PBEsol against r²SCAN": {"on_each_member's_sign": {"agree": 3, "disagree": 0}, "on_each_pair's_order": {"agree": 3, "disagree": 0}, "mean_difference": -1.33, "mean_absolute_difference_as_percent_of_the_mean_size": 2.2, "mean_absolute_difference_in_changes_between_members_as_percent_of_their_mean_size": 7.8}, "RPBE against r²SCAN": {"on_each_member's_sign": {"agree": 3, "disagree": 0}, "on_each_pair's_order": {"agree": 3, "disagree": 0}, "mean_difference": -23.0, "mean_absolute_difference_as_percent_of_the_mean_size": 2.2, "mean_absolute_difference_in_changes_between_members_as_percent_of_their_mean_size": 6.7}}}]}